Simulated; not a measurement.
{"formula": "Cs2NaCmF6", "space_group": "Fm-3m", "property": "magnetic ordering temperature, exchange couplings and magnons", "method": {"name": "r²SCAN fit to collinear orders' energies, with a classical Monte Carlo", "program": "The DFT code and UppASD 6.0.2", "known_error": "Our tests had too few crystals with such spins to give its error."}, "notes": ["These values belong to the calculated collinear order, which may well not be the real one, and another order would have others.", "The couplings are from the energies of collinear orders, with the relaxed crystal held. 10 runs were made, in cells of up to 40 atoms. The k-meshes have 12 to 36 points.", "The remaining notes are on the crystal's structure and ground state.", "Nearly all the compounds of Cm from which the hull is built are copies of like elements' compounds, so a missing competing phase is likelier than usual.", "The gap of a halide in r²SCAN is typically 25 to 35% too narrow, by our tests.", "With spin–orbit coupling a gap in r²SCAN is usually too narrow, so it needn't be nearer the real one than the gap without.", "r²SCAN can choose the wrong magnetic order, or give one to a crystal that really has none."], "caution": "The crystal's structure or ground state is in some doubt; see the notes after the results.", "structure": {"cell": {"a": 9.166}, "sites": [["Cs", "8c", 0.25, 0.25, 0.25], ["Na", "4a", 0, 0, 0], ["Cm", "4b", 0.5, 0.5, 0.5], ["F", "24e", 0.2522, 0, 0]], "relaxed_in": "r²SCAN", "starting_structure": "a guess, made by putting other elements into another crystal's structure, with its cell estimated from like compounds, by learned potentials and a fit to DFT's volumes"}, "values": {"curie_temperature_K": null}, "ground_state": {"method": "r²SCAN", "program": "dft", "energy_above_hull_meV_per_atom": 7, "magnetic_order": "ferromagnetic", "kind_of_order_is_decided_in_this_method": false}, "notes_on_the_results": {"notes": ["Because of the f moments of Cm, none of the figures below is given as a value.", "They are fitted to E = −Σ J e·e over pairs of unit vectors, so a positive J favours parallel spins. There are 2 couplings, out to 9.2 Å, which take in those of longer bonds. Of the couplings, 1 is too small to tell from none, and taken as none. The fit misses the energies by 0.00 meV per spin, where those energies span 0.00 meV per spin. The spins are Cm 7.0 μB, by the orders' net moments. Spin–orbit coupling is left out, and the functional describes the f moments of Cm badly, so what follows may be far from the truth.", "No coupling reaches 0.01 meV, so its spins are as good as free, and there are no values.", "The remaining notes are on the crystal's structure and ground state.", "The magnetic order is undecided, since the lowest states are too close to rank with confidence."]}, "run_times": {"this_property": ["r²SCAN single point, 4 runs (20 atoms, 36 k-points, spin-polarised): 29 to 45 s each on 4 vCPUs (Intel Xeon), summing to 2.5 min.", "r²SCAN single point, 6 runs (40 atoms, spin-polarised): from 27 s to 53 s (both of those: 12 k-points) on 16 vCPUs, summing to 3.4 min.", "Together these used 65 vCPU-minutes."]}}